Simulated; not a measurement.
{"formula": "Mg6Ga5N", "space_group": "R-3c", "property": "plasma frequency and Fermi velocity", "method": {"name": "r²SCAN", "program": "The DFT code and BoltzTraP2 26.3.1", "known_error": "In our tests on 28 metals, its plasma frequencies missed the measured ones by 13% in the median and were mostly too high, most of all in the magnets Fe and FeSn, at 1.7 and 2.6 times the measured."}, "notes": ["BoltzTraP2 interpolated the bands from 8570 irreducible k-points. The sums over the Fermi surface are at 300 K, without spin–orbit coupling. The plasma frequency is Drude's, unscreened. All electrons are taken to have one mean free path λ, which isn't calculated. Correlations that make electrons heavier are left out."], "structure": {"cell": {"a": 6.55, "c": 34.729}, "sites": [["Mg", "36f", 0.0264, 0.4445, 0.2014], ["Ga", "12c", 0, 0, 0.1869], ["Ga", "18e", 0.7652, 0, 0.25], ["N", "6b", 0, 0, 0]], "relaxed_in": "r²SCAN", "starting_structure": "a guess, made by putting other elements into another crystal's structure, and relaxing or resizing it with learned potentials"}, "values": {"plasma_frequency_eV": 3.0, "rms_fermi_velocity_1e5_m_per_s": 4.96, "resistivity_times_mean_free_path_1e-16_ohm_m2": 29.6, "lowest_plasma_frequency_eV": 2.76, "highest_plasma_frequency_eV": 3.44, "resistivity_times_mean_free_path_along_best_axis_1e-16_ohm_m2": 25.5, "resistivity_times_mean_free_path_along_worst_axis_1e-16_ohm_m2": 32.1}, "ground_state": {"method": "r²SCAN", "program": "dft", "energy_above_hull_meV_per_atom": 62, "magnetic_order": "none"}, "notes_on_the_results": {"notes": ["The plasma frequency is 2.76 eV in the ab plane and 3.44 along c, with a root mean square of 3.00. On their own k-mesh, these sums have 0.25 states per eV and atom at the Fermi level.", "The resistivity times λ is 32.1 × 10⁻¹⁶ Ω m² in the ab plane and 25.5 along c, with a harmonic mean of 29.6."]}, "run_times": {"this_property": ["r²SCAN single point with band energies, 19 runs (24 atoms, 108 k-points): from 13 s (bands at 28 k-points) to 2.6 min (bands at 1,428 k-points) on 16 vCPUs (AMD EPYC), summing to 26 min.", "BoltzTraP2, band interpolation and Boltzmann transport, 6 runs (24 atoms, 5 bands): from 6 s (144 irreducible k-points) to 99 s (2,891 irreducible k-points) on 4 vCPUs (Intel Xeon), summing to 2.3 min.", "BoltzTraP2, band interpolation and Boltzmann transport (24 atoms, 5 bands, 8,570 irreducible k-points): 5.2 min on 32 vCPUs (AMD EPYC).", "Together these used 9.8 vCPU-hours."]}}